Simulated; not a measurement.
{"formula": "AcCu2GeSi", "space_group": "I4mm", "property": "orbital make-up of the electronic states", "method": {"name": "r²SCAN, with Löwdin's projections of the states", "program": "our DFT code", "known_error": "In our tests on 61 crystals, our DFT code and VASP agreed within 0.05 eV on a centre and 1 point on a share nine times in ten, but another choice of orbitals often changes a share by 10 to 60% of itself, and typically moves a centre by 0.1 eV, or by 0.3 for an early metal's d and 0.7 for a metal's p."}, "notes": ["Our DFT code projects the states on free atoms' orbitals, made orthogonal by Löwdin's method, and our own script averages over energy, so counts and shares are approximate.", "A shell's centre is the mean energy of the middle 80% of its filled states, over all its element's atoms, and its marks are the means around their 10% and 90% points. Its count includes its share of the bonds, so a formally empty shell has one too.", "Energies are from the Fermi level, and states are counted down to −12 eV, or −17 for Ac 6d, Ge 4s, Ge 4p and Si 3p. A shell may have gaps between its marks, so its centre is a mean and needn't be a level. Weight in a distant band can pull a mark far out, and the centre too.", "Densities of states are of both spins, and are converged to about 5%, except beside narrow peaks and in dips. Those at the Fermi level are averaged over about 0.1 eV, so beside a steep edge they take in its tail.", "The rest of the states lies in shells that aren't named, such as most elements' outer s, or in no orbital, as between the atoms. Most metals' empty p shells aren't projected on, so their neighbours' counts and shares take in part of that weight.", "The d shell of Ac is wide enough to take in part of the neighbours' states, so its weight in the filled states and at the Fermi level can be too high.", "The f shell of Ac is empty in the free atom, so its count is mixed in from other states, and its weight in the filled states and at the Fermi level depends much on the projection.", "The values leave out spin–orbit coupling."], "values": {"filled_shells": {"Ac 6d": {"electrons_per_atom": 2.4, "centre_eV": -3.18, "lower_mark_eV": -8.9, "upper_mark_eV": -0.5}, "Ac 5f": {"electrons_per_atom": 0.5, "centre_eV": -3.51, "lower_mark_eV": -8.4, "upper_mark_eV": -0.5}, "Cu 3d": {"electrons_per_atom": 9.7, "centre_eV": -3.36, "lower_mark_eV": -4.2, "upper_mark_eV": -2.3}, "Ge 4s": {"electrons_per_atom": 1.4, "centre_eV": -8.77, "lower_mark_eV": -10.4, "upper_mark_eV": -3.6}, "Ge 4p": {"electrons_per_atom": 3.1, "centre_eV": -2.99, "lower_mark_eV": -7.0, "upper_mark_eV": -0.7}, "Si 3p": {"electrons_per_atom": 3.1, "centre_eV": -3.11, "lower_mark_eV": -6.9, "upper_mark_eV": -0.8}}, "states_at_the_fermi_level_per_eV_per_atom": 0.29, "mean_states_per_eV_per_atom_in_ranges_from_the_fermi_level": {"−1.5 to 0 eV": 0.53, "−0.3 to 0 eV": 0.33, "0 to 0.3 eV": 0.26, "0 to 1.5 eV": 0.25}, "shares_at_the_fermi_level_percent": {"Ac 6d": 24, "Ge 4p": 22, "Si 3p": 20, "Cu 3d": 15, "Ac 5f": 7, "Ge 4s": 2, "the rest": 10}, "states_at_the_fermi_level_per_eV_per_atom_of_its_element": {"Ac 6d": 0.36, "Ac 5f": 0.1, "Cu 3d": 0.11, "Ge 4s": 0.026, "Ge 4p": 0.31, "Si 3p": 0.29}}, "structure": {"cell": {"a": 4.301, "c": 10.08}, "sites": [["Ac", "2a", 0, 0, 0], ["Cu", "4b", 0, 0.5, 0.2457], ["Ge", "2a", 0, 0, 0.3755], ["Si", "2a", 0, 0, 0.6305]], "relaxed_in": "r²SCAN", "starting_structure": "a guess, made by putting other elements into another crystal's structure, and relaxing or resizing it with learned potentials"}, "ground_state": {"method": "r²SCAN", "program": "our DFT code", "energy_above_hull_meV_per_atom": 0, "magnetic_order": "none"}, "notes_on_the_results": {"notes": ["Within 1.5 eV of the Fermi level the density of states, per eV and atom and averaged over about 0.1 eV, is highest (0.82) at −1.25 eV. It stays above half of that from −2.33 to −0.48 eV, which reaches beyond those 1.5 eV. Within 1.5 eV of the Fermi level it is lowest (0.13) at +0.60 eV."]}, "run_times": {"this_property": ["Our DFT code, r²SCAN single point with density of states (5 atoms, 9×9×9 k-mesh, 17×17×17 k-mesh for the density of states): 87 s on 4 vCPUs (Intel Xeon)."]}}